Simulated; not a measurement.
{"property": "segregation of a dopant, solute or vacancy to a planar fault", "host": "GaAs", "host_structure": "zinc-blende", "fault": "antiphase boundary on (1 1 0)", "guest": "interstitial Cu, at a charge of +1", "series": ["Interstitials at the antiphase boundary on (1 1 0) in zinc-blende GaAs"], "definition": "A segregation energy is that of the cell with the guest at a site, less that with it at the reference, 9.0 Å from the fault's middle. A negative one means that the fault binds the guest. The two elements change places across the boundary, so that as built like atoms bond, as many of each. As the clean fault relaxed, its two sides moved 0.3 Å sideways from the ideal structure's. The cell has a uniform background of opposite charge, and no free carriers. The record is for this charge alone, which needn't be the stable one.", "method": "r²SCAN in VASP 6.6.1, with plane waves and PAW, in a fixed periodic cell of 216 sites, in which the faults lie 18 Å apart and the guest 11.3 Å from its images. The learned potential PET-MAD, which knows no charge, relaxed 37 starts, in the empty spheres and bonds near the fault and far from it. r²SCAN relaxed every atom from 24 starts, among them the potential's lowest forms, shaken and without symmetry. It took the PAW files As, Ga and Cu, and our own optimiser moved the atoms. Any Bader charges are critic2's, on VASP's grid, and any moments are within the PAW spheres. The plane waves had a cutoff of 370 eV, with Gaussian smearing of 0.01 eV, and energies are taken to zero width. The k-mesh was 2×2×1, shifted off Γ. Each final structure was run with and without spin, unless it had closed shells and a gap of over 0.4 eV, and the lower state kept. HSE06 and PBEsol repeated the main sites as single points on r²SCAN's structures, at 370 and 370 eV. The structures were scaled by 1.002 for PBEsol, which brings the pure host to that functional's own volume. HSE06 began from r²SCAN's spin, at the one k-point (¼, ¼, ¼) and with a coarser grid for the orbitals, and its energies add r²SCAN's change from those to its own mesh and grid. There is no spin–orbit coupling, and no vibration or temperature. Neighbours are listed out to 3.00 Å, or to 1.22 times the nearest one's distance if that is more. The clean fault's and the perfect crystal's values are from smaller cells, with their own meshes and cutoffs. VASP's warning BRMIX is harmless where it comes from starting a charged cell with neutral atoms' densities.", "known_errors": "No segregation energy has been checked against a measurement. Wider or longer cells moved ten guests' energies by 0.003 eV (3%) on average, and at most by 0.019. A search with about three times the starts, and harder shakes, changed one of 32 cases drawn at random by over 0.01 eV: an interstitial H, by 0.08. None of those guests had a lone pair. Any checks and tests that are quoted were made in another program, our DFT code, on like cells. On 33 cases in semiconductors, the two programs' segregation energies differed on average by 0.005 eV (2%) in r²SCAN and 0.004 (2%) in HSE06, and at most by 0.04 of 1.5 eV.", "segregation_energy_on_the_lowest_site_found_in_the_fault's_own_layers_eV": {"r2SCAN": -0.116, "HSE06": -0.045, "PBEsol": -0.06}, "agreement": "The methods agree on the sign. They span 0.071, or 96% of their mean size.", "sites": [{"height_ang": -0.01, "segregation_energy_eV": {"r2SCAN": -0.054}, "r2SCAN": {"neighbours_ang": "4 Ga at 2.452, 1 As at 2.497, 1 As at 2.504", "bader_charge_e": 0.2, "gap_on_a_mesh_that_misses_the_band_edges_eV": 0.98}}, {"height_ang": -0.02, "segregation_energy_eV": {"r2SCAN": 0.045}, "r2SCAN": {"neighbours_ang": "2 As at 2.433, 2 As at 2.437, 1 Ga at 2.459, 1 Ga at 2.475", "bader_charge_e": 0.2, "gap_on_a_mesh_that_misses_the_band_edges_eV": 1.09}}, {"height_ang": 1.03, "segregation_energy_eV": {"r2SCAN": -0.012}, "r2SCAN": {"neighbours_ang": "1 As at 2.410, 1 Ga at 2.424, 1 Ga at 2.449, 1 As at 2.458, 1 Ga at 2.474, 1 As at 2.557", "bader_charge_e": 0.2, "gap_on_a_mesh_that_misses_the_band_edges_eV": 1.1}}, {"height_ang": -1.85, "segregation_energy_eV": {"r2SCAN": -0.116, "HSE06": -0.045, "PBEsol": -0.06}, "r2SCAN": {"neighbours_ang": "2 As at 2.406, 1 As at 2.454, 2 Ga at 2.530, 1 Ga at 2.569", "bader_charge_e": 0.2, "gap_on_a_mesh_that_misses_the_band_edges_eV": 1.13}}, {"height_ang": 1.97, "segregation_energy_eV": {"r2SCAN": 0.117}, "r2SCAN": {"neighbours_ang": "2 As at 2.417, 1 As at 2.430, 1 Ga at 2.441, 2 Ga at 2.486", "bader_charge_e": 0.2, "gap_on_a_mesh_that_misses_the_band_edges_eV": 1.02}}, {"height_ang": -2.85, "segregation_energy_eV": {"r2SCAN": 0.099}, "r2SCAN": {"neighbours_ang": "1 Ga at 2.462, 1 Ga at 2.614, 1 As at 2.634, 2 Ga at 2.657, 2 As at 2.712, 2 As at 2.977", "bader_charge_e": 0.3, "gap_on_a_mesh_that_misses_the_band_edges_eV": 1.01}}, {"height_ang": -3.01, "segregation_energy_eV": {"r2SCAN": 0.034}, "r2SCAN": {"neighbours_ang": "1 As at 2.421, 2 As at 2.461, 1 Ga at 2.482, 1 Ga at 2.489, 1 Ga at 2.520", "bader_charge_e": 0.2, "gap_on_a_mesh_that_misses_the_band_edges_eV": 1.07}}, {"height_ang": 3.78, "segregation_energy_eV": {"r2SCAN": 0.045}, "r2SCAN": {"neighbours_ang": "3 As at 2.396, 1 Ga at 2.515, 2 Ga at 2.532", "bader_charge_e": 0.2, "gap_on_a_mesh_that_misses_the_band_edges_eV": 1.09}}, {"height_ang": -4.14, "segregation_energy_eV": {"r2SCAN": -0.022}, "r2SCAN": {"neighbours_ang": "1 As at 2.406, 2 As at 2.413, 2 Ga at 2.503, 1 Ga at 2.517", "bader_charge_e": 0.2, "gap_on_a_mesh_that_misses_the_band_edges_eV": 1.17}}, {"height_ang": -5.05, "segregation_energy_eV": {"r2SCAN": -0.028}, "r2SCAN": {"neighbours_ang": "3 As at 2.503, 1 As at 2.507, 3 Ga at 2.867, 1 Ga at 2.888, 2 Ga at 2.910", "bader_charge_e": 0.3, "gap_on_a_mesh_that_misses_the_band_edges_eV": 1.15}}, {"height_ang": -5.05, "segregation_energy_eV": {"r2SCAN": -0.01}, "r2SCAN": {"neighbours_ang": "1 As at 2.400, 2 As at 2.409, 1 Ga at 2.520, 1 Ga at 2.537, 1 Ga at 2.555", "bader_charge_e": 0.2, "gap_on_a_mesh_that_misses_the_band_edges_eV": 1.2}}, {"height_ang": -7.03, "segregation_energy_eV": {"r2SCAN": 0.005}, "r2SCAN": {"neighbours_ang": "2 As at 2.497, 2 As at 2.517, 1 Ga at 2.837, 2 Ga at 2.865, 2 Ga at 2.896, 1 Ga at 2.919", "bader_charge_e": 0.3, "gap_on_a_mesh_that_misses_the_band_edges_eV": 1.12}}, {"height_ang": -7.03, "segregation_energy_eV": {"r2SCAN": 0.017}, "r2SCAN": {"neighbours_ang": "3 As at 2.410, 2 Ga at 2.522, 1 Ga at 2.540", "bader_charge_e": 0.2, "gap_on_a_mesh_that_misses_the_band_edges_eV": 1.19}}, {"height_ang": -7.8, "segregation_energy_eV": {"r2SCAN": 0.026}, "r2SCAN": {"neighbours_ang": "3 As at 2.404, 3 Ga at 2.526", "bader_charge_e": 0.2, "gap_on_a_mesh_that_misses_the_band_edges_eV": 1.23}}, {"height_ang": 9.03, "role": "the reference", "stands_at_eV": 0.0, "r2SCAN": {"neighbours_ang": "1 As at 2.492, 2 As at 2.505, 1 As at 2.510, 1 Ga at 2.865, 1 Ga at 2.876, 1 Ga at 2.881, 1 Ga at 2.889, 2 Ga at 2.903", "bader_charge_e": 0.3, "gap_on_a_mesh_that_misses_the_band_edges_eV": 1.21}}, {"height_ang": 9.04, "segregation_energy_eV": {"r2SCAN": 0.221}, "r2SCAN": {"neighbours_ang": "1 Ga at 2.511, 1 Ga at 2.522, 2 Ga at 2.602, 1 As at 2.708, 2 As at 2.838, 1 As at 2.849, 1 As at 2.854, 1 As at 2.985", "bader_charge_e": 0.3, "gap_on_a_mesh_that_misses_the_band_edges_eV": 1.12}}], "clean_fault_r2SCAN": {"energy_mJ_per_m2": 497, "expansion_along_the_normal_ang": 0.044, "volume_for_each_site_ang3": 22.86}, "perfect_crystal_r2SCAN": {"space_group": "F-43m (216)", "unstrained_cell_to_which_the_indices_refer": {"a_ang": 5.672, "b_ang": 5.672, "c_ang": 5.672, "alpha": 90.0, "beta": 90.0, "gamma": 90.0}, "bulk_modulus_at_fixed_shape_and_sites_GPa": 74, "unstrained_gap_on_its_own_denser_mesh_eV": 0.98}, "structures_r2SCAN": {"about": "The atoms are those nearest the guest, in Å from it, with z along the fault's normal.", "cell_ang": [[0.0, 11.344, 0.0], [-12.032, 0.0, 0.0], [0.0, 0.0, 36.183]], "at_a_height_of_-1.85_ang": ["Cu 0.000 0.000 0.000", "As 2.080 -0.869 0.842", "As -2.080 -0.868 0.842", "As 0.000 2.126 -1.225", "Ga 2.097 0.684 -1.238", "Ga -2.098 0.684 -1.238", "Ga 0.000 -2.393 0.934", "Ga 0.000 1.848 2.814", "Ga -0.001 3.362 0.921", "As 2.019 0.403 2.944", "As -2.020 0.403 2.944", "As -0.001 -3.608 -1.204", "As 2.014 -0.786 -3.198", "As -2.015 -0.786 -3.198", "Ga -0.001 -2.197 -3.207"], "at_the_reference": ["Cu 0.000 0.000 0.000", "As -0.004 -1.442 -2.032", "As 2.040 1.450 0.018", "As -2.045 1.449 0.019", "As -0.003 -1.435 2.060", "Ga -0.004 -2.865 0.016", "Ga 2.032 0.009 -2.035", "Ga -2.039 0.009 -2.035", "Ga -0.003 2.889 0.019", "Ga 2.033 0.012 2.070", "Ga -2.038 0.011 2.070"]}, "run_times": ["r²SCAN relaxation of the perfect crystal, in VASP (2 atoms): 119 s on 16 vCPUs (AMD EPYC).", "a search of a boundary's structures on the learned potential PET-MAD (36 atoms): 44 s on 16 vCPUs (AMD EPYC).", "r²SCAN relaxation of a fault, with single points of it and of the perfect crystal, in VASP (36 atoms): 2,932 s on 32 vCPUs (AMD EPYC).", "a search of a guest's sites and forms on the learned potential PET-MAD (216 atoms): 285 s on 16 vCPUs (AMD EPYC).", "r²SCAN runs of the wide cell without a guest, in VASP, 2 runs (216 atoms): 731 to 3,442 s each on 32 vCPUs (AMD EPYC, Intel Xeon).", "r²SCAN relaxation and single point of a guest at one site, in VASP, 24 runs (217 atoms): 3,075 to 20,967 s each on 32 vCPUs (AMD EPYC, Intel Xeon).", "HSE06 single points on r²SCAN's structures, in VASP, 2 runs (217 atoms): 4,190 to 5,615 s each on 32 vCPUs (AMD EPYC).", "PBEsol search for the perfect crystal's volume, in VASP (2 atoms): 22 s on 16 vCPUs (Intel Xeon).", "PBEsol single points on r²SCAN's structures, in VASP, 2 runs (217 atoms): 541 to 551 s each on 32 vCPUs (AMD EPYC)."]}